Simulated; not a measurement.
{"formula": "Nb3PdAg", "space_group": "I4mm", "property": "orbital make-up of the electronic states", "method": {"name": "r²SCAN, with Löwdin's projections of the states", "program": "our DFT code", "known_error": "In our tests on 61 crystals, our DFT code and VASP agreed within 0.05 eV on a centre and 1 point on a share nine times in ten, but another choice of orbitals often changes a share by 10 to 60% of itself, and typically moves a centre by 0.1 eV, or by 0.3 for an early metal's d and 0.7 for a metal's p."}, "notes": ["Our DFT code projects the states on free atoms' orbitals, made orthogonal by Löwdin's method, and our own script averages over energy, so counts and shares are approximate.", "A shell's centre is the mean energy of the middle 80% of its filled states, over all its element's atoms, and its marks are the means around their 10% and 90% points. Its count includes its share of the bonds, so a formally empty shell has one too.", "Energies are from the Fermi level, and states are counted down to −12 eV, or −17 for Nb 4d. A shell may have gaps between its marks, so its centre is a mean and needn't be a level. Weight in a distant band can pull a mark far out, and the centre too.", "Densities of states are of both spins, and are converged to about 5%, except beside narrow peaks and in dips. Those at the Fermi level are averaged over about 0.1 eV, so beside a steep edge they take in its tail.", "The rest of the states lies in shells that aren't named, such as most elements' outer s, or in no orbital, as between the atoms. Most metals' empty p shells aren't projected on, so their neighbours' counts and shares take in part of that weight."], "structure": {"cell": {"a": 3.335, "c": 15.479}, "sites": [["Nb", "2a", 0, 0, 0], ["Nb", "2a", 0, 0, 0.2011], ["Nb", "2a", 0, 0, 0.5975], ["Pd", "2a", 0, 0, 0.7951], ["Ag", "2a", 0, 0, 0.394]], "relaxed_in": "r²SCAN", "starting_structure": "a guess, made by putting other elements into a known structure and scaling its cell"}, "values": {"filled_shells": {"Nb 4d": {"electrons_per_atom": 4.2, "centre_eV": -1.99, "lower_mark_eV": -4.3, "upper_mark_eV": -0.5}, "Pd 4d": {"electrons_per_atom": 9.3, "centre_eV": -3.34, "lower_mark_eV": -5.1, "upper_mark_eV": -1.7}, "Ag 4d": {"electrons_per_atom": 9.7, "centre_eV": -5.29, "lower_mark_eV": -5.9, "upper_mark_eV": -3.3}}, "states_at_the_fermi_level_per_eV_per_atom": 0.56, "mean_states_per_eV_per_atom_in_ranges_from_the_fermi_level": {"−1.5 to 0 eV": 0.89, "−0.3 to 0 eV": 0.58, "0 to 0.3 eV": 0.79, "0 to 1.5 eV": 0.7}, "shares_at_the_fermi_level_percent": {"Nb 4d": 74, "Pd 4d": 7, "Ag 4d": 2, "the rest": 17}, "states_at_the_fermi_level_per_eV_per_atom_of_its_element": {"Nb 4d": 0.69, "Pd 4d": 0.19, "Ag 4d": 0.06}}, "ground_state": {"method": "r²SCAN", "program": "our DFT code", "energy_above_hull_meV_per_atom": 69, "magnetic_order": "none"}, "notes_on_the_results": {"notes": ["Within 1.5 eV of the Fermi level the density of states, per eV and atom and averaged over about 0.1 eV, is highest (1.19) at the lower end of that range. Within 1.5 eV of the Fermi level it is lowest (0.36) at +0.65 eV."]}, "run_times": {"this_property": ["Our DFT code, r²SCAN single point with density of states (5 atoms, 11×11×11 k-mesh, 20×20×20 k-mesh for the density of states): 23 s on 16 vCPUs (AMD EPYC)."]}}